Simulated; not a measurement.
{"material": "amorphous Si₇₃Y₂₇ oxynitride with 32% N", "family": "silicate, aluminate and oxynitride glasses", "design": {"Al": 0, "Mg": 0, "Sr": 0, "La": 0, "Y": 27, "Sc": 0, "Ta": 0, "Ti": 0, "nitrogen": 32}, "nominal_atomic_percent": {"Si": 27.99, "Y": 10.35, "O": 41.92, "N": 19.73}, "method": "One small cell of this glass, which a learned potential quenched from the melt. r²SCAN in the DFT code relaxed the atoms without spin, in a cell whose volume the potential had set, and HSE06 was run on the result. A gap lies between a cell's highest filled and lowest empty levels at Γ, so tail and defect states count. The formation energy is from the elements' crystals and O₂ and N₂ molecules, with no correction. The quench is many orders of magnitude faster than any real melt's, and the glass has no hydrogen or pores, so a deposited film may be denser or lighter. This composition may crystallise, unmix or lose nitrogen when it is really melted.", "check_against_measurements": "None of these values has been checked against measurements.", "atoms_in_the_cell": {"N": 16, "O": 34, "Si": 23, "Y": 8}, "shows_crystalline_order": false, "formation_energy_ev_per_atom": -2.488, "r2scan_gap_ev": 3.666, "hse06_gap_ev": 4.592, "relaxation": {"converged": true, "steps": 8, "energy_change_ev": -0.157, "largest_force_left_ev_per_angstrom": 0.03}, "structure_from_the_learned_potential": {"cubic_cell_side_angstrom": 10.171, "positions_angstrom": {"N": [[8.076, 1.488, 9.438], [3.264, 0.044, 4.233], [1.499, 3.672, 1.912], [0.439, 6.099, 0.938], [2.115, 4.624, 9.323], [5.802, 0.705, 7.655], [4.631, 6.607, 4.528], [1.058, 1.561, 3.555], [8.613, 3.947, 4.998], [2.408, 7.418, 9.325], [5.808, 7.416, 1.947], [3.047, 5.702, 6.893], [4.283, 4.921, 2.196], [9.888, 1.084, 1.263], [8.158, 8.897, 1.652], [0.082, 9.148, 3.393]], "O": [[8.082, 9.491, 7.507], [3.112, 1.077, 1.645], [0.774, 8.763, 0.849], [5.834, 3.401, 8.197], [6.314, 6.682, 6.681], [1.049, 9.977, 5.756], [6.826, 4.663, 0.611], [2.392, 5.28, 4.085], [5.427, 2.547, 1.368], [0.755, 3.812, 6.233], [4.603, 5.956, 8.998], [3.397, 9.52, 6.906], [8.851, 5.776, 2.891], [8.051, 2.094, 6.976], [0.72, 1.576, 8.733], [5.265, 0.133, 0.511], [6.748, 2.181, 4.62], [3.876, 2.238, 6.715], [7.217, 6.532, 8.962], [9.857, 3.485, 10.154], [9.714, 7.513, 9.131], [6.688, 4.255, 3.082], [9.959, 6.336, 5.474], [8.903, 5.108, 7.436], [9.037, 1.059, 4.837], [3.916, 1.937, 9.335], [5.249, 8.312, 8.497], [7.144, 7.764, 4.271], [2.29, 7.729, 5.141], [6.242, 10.009, 3.158], [5.576, 8.941, 5.878], [3.452, 2.733, 3.603], [3.15, 7.393, 2.286], [8.959, 3.079, 2.555]], "Si": [[2.89, 4.143, 2.922], [5.773, 4.17, 1.748], [7.595, 0.779, 7.928], [9.752, 1.77, 9.817], [2.529, 9.345, 5.481], [9.694, 4.8, 6.028], [6.84, 8.53, 2.789], [4.501, 6.596, 2.761], [3.099, 6.251, 5.352], [2.698, 1.274, 3.26], [9.825, 9.506, 1.795], [0.885, 7.397, 10.055], [5.899, 7.427, 5.267], [4.894, 2.156, 7.968], [0.227, 0.302, 4.418], [4.358, 1.46, 0.667], [5.793, 6.738, 8.278], [2.929, 5.95, 8.571], [8.156, 2.324, 5.35], [0.287, 2.421, 2.313], [8.281, 4.359, 3.381], [1.02, 4.568, 0.438], [4.968, 9.418, 7.339]], "Y": [[2.008, 3.042, 7.699], [8.795, 7.426, 7.253], [8.165, 6.641, 0.823], [7.734, 3.913, 8.833], [7.271, 0.953, 1.451], [5.159, 0.961, 4.965], [4.007, 8.371, 0.517], [0.679, 6.908, 3.374]]}}, "structure_relaxed_by_dft": {"cubic_cell_side_angstrom": 10.171, "positions_angstrom": {"N": [[8.055, 1.489, 9.463], [3.282, 0.058, 4.207], [1.489, 3.673, 1.917], [0.434, 6.078, 0.921], [2.09, 4.591, 9.276], [5.808, 0.736, 7.64], [4.631, 6.642, 4.493], [1.06, 1.576, 3.579], [8.643, 3.926, 5.001], [2.373, 7.4, 9.321], [5.822, 7.404, 1.93], [3.098, 5.783, 6.892], [4.278, 4.931, 2.189], [9.873, 1.071, 1.292], [8.172, 8.897, 1.676], [0.103, 9.152, 3.41]], "O": [[8.094, 9.506, 7.506], [3.099, 1.112, 1.622], [0.752, 8.728, 0.881], [5.842, 3.422, 8.193], [6.294, 6.68, 6.661], [1.086, 9.995, 5.77], [6.831, 4.662, 0.622], [2.395, 5.289, 4.088], [5.421, 2.556, 1.37], [0.759, 3.809, 6.28], [4.585, 5.985, 9.048], [3.442, 9.56, 6.861], [8.825, 5.762, 2.881], [8.07, 2.103, 6.991], [0.693, 1.46, 8.765], [5.253, 0.142, 0.508], [6.797, 2.117, 4.593], [3.88, 2.269, 6.725], [7.198, 6.521, 8.938], [9.866, 3.458, 10.124], [9.66, 7.521, 9.17], [6.668, 4.236, 3.102], [9.968, 6.323, 5.471], [8.913, 5.116, 7.44], [9.062, 1.033, 4.888], [3.917, 1.976, 9.337], [5.255, 8.315, 8.455], [7.143, 7.749, 4.251], [2.299, 7.742, 5.108], [6.243, 10.005, 3.149], [5.605, 8.964, 5.849], [3.467, 2.736, 3.595], [3.153, 7.385, 2.245], [8.932, 3.057, 2.551]], "Si": [[2.893, 4.152, 2.925], [5.772, 4.175, 1.752], [7.602, 0.787, 7.94], [9.736, 1.741, 9.836], [2.552, 9.348, 5.451], [9.711, 4.799, 6.041], [6.835, 8.531, 2.777], [4.506, 6.613, 2.74], [3.128, 6.272, 5.349], [2.698, 1.28, 3.243], [9.828, 9.505, 1.816], [0.858, 7.396, 10.055], [5.902, 7.44, 5.246], [4.892, 2.185, 7.976], [0.248, 0.3, 4.437], [4.362, 1.47, 0.655], [5.766, 6.729, 8.253], [2.914, 5.938, 8.562], [8.176, 2.31, 5.36], [0.282, 2.424, 2.332], [8.266, 4.348, 3.399], [1.012, 4.547, 0.414], [5.006, 9.429, 7.309]], "Y": [[1.944, 2.927, 7.724], [8.777, 7.413, 7.28], [8.166, 6.652, 0.801], [7.754, 3.908, 8.832], [7.278, 0.997, 1.543], [5.119, 1.049, 5.03], [3.988, 8.324, 0.476], [0.658, 6.895, 3.372]]}}, "run_times": ["a learned potential's quench at 7 K/ps in LAMMPS, 4 melts to a run, 4 runs (399 atoms): 4,388 to 5,179 s each on 4 vCPUs (AMD EPYC).", "a learned potential's quench of 6 small cells in LAMMPS (81 atoms): 255 s on 4 vCPUs (AMD EPYC).", "r²SCAN relaxation, 6 runs (78 to 81 atoms): 38 to 63 s each on 16 vCPUs (AMD EPYC, Intel Xeon).", "r²SCAN single point, 6 runs (78 to 81 atoms): 6 to 14 s each on 16 vCPUs (AMD EPYC, Intel Xeon).", "HSE06 single point, 6 runs (78 to 81 atoms): 14 to 34 s each on 16 vCPUs (Intel Xeon)."]}